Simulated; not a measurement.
{"material": "amorphous As₁₆Si₉Se₄₅Te₃₀", "family": "chalcogenide glasses", "design": {"Ge": 0, "As": 16, "Sb": 0, "Si": 9, "Ga": 0, "chalcogens": {"Se": 60, "Te": 40}}, "nominal_atomic_percent": {"As": 16, "Si": 9, "Se": 45.0, "Te": 30.0}, "method": "One small cell of this glass, which a learned potential quenched from the melt. r²SCAN-D3 in the DFT code relaxed the atoms without spin, in a cell whose volume the potential had set, and HSE06 was run on the result. A gap lies between a cell's highest filled and lowest empty levels at Γ. The gap without tail states leaves about four orbitals per hundred atoms out of each band. The formation energy is from the elements' crystals, with no correction. The quench is many orders of magnitude faster than any real melt's, and the glass has no hydrogen or pores, so a deposited film may be denser or lighter. This composition may crystallise or unmix when it is really melted. In tests r²SCAN-D3 lowered the potential's resting cells by 20 to 75 meV/atom, so the potential's structures are approximate.", "check_against_measurements": "None of these values has been checked against measurements.", "atoms_in_the_cell": {"As": 14, "Se": 36, "Si": 7, "Te": 24}, "shows_crystalline_order": false, "formation_energy_ev_per_atom": -0.08, "r2scan_gap_ev": 1.15, "r2scan_gap_without_tail_states_ev": 1.492, "hse06_gap_ev": 1.56, "hse06_gap_without_tail_states_ev": 1.937, "relaxation": {"converged": true, "steps": 50, "energy_change_ev": -3.078, "largest_force_left_ev_per_angstrom": 0.044}, "structure_from_the_learned_potential": {"cubic_cell_side_angstrom": 13.865, "positions_angstrom": {"As": [[1.002, 3.91, 9.463], [3.512, 2.695, 11.525], [12.2, 6.096, 9.877], [11.175, 12.938, 5.101], [0.37, 5.18, 0.718], [4.273, 12.756, 6.56], [8.444, 8.4, 2.45], [11.958, 12.106, 1.973], [11.886, 10.86, 11.287], [5.171, 1.012, 0.391], [11.284, 4.336, 8.339], [10.489, 2.652, 12.421], [13.672, 6.013, 6.391], [8.186, 3.07, 11.625]], "Se": [[0.237, 6.933, 8.61], [13.272, 3.036, 7.864], [10.061, 13.206, 2.973], [4.945, 0.784, 11.837], [10.653, 10.435, 0.755], [9.985, 3.029, 0.903], [7.25, 6.347, 2.236], [11.419, 6.54, 3.141], [3.497, 4.683, 5.667], [11.501, 10.046, 9.027], [12.428, 11.1, 4.135], [6.088, 3.299, 0.604], [5.657, 11.508, 11.729], [11.405, 13.863, 8.616], [13.318, 4.458, 11.24], [13.13, 8.926, 12.083], [0.133, 9.12, 1.837], [7.391, 0.066, 0.802], [1.676, 1.72, 10.316], [4.558, 4.177, 3.616], [8.169, 2.644, 3.626], [1.233, 5.711, 2.919], [10.383, 0.251, 12.309], [6.616, 2.778, 6.581], [6.184, 13.071, 5.121], [8.443, 2.022, 9.488], [9.49, 11.623, 6.264], [8.521, 12.16, 9.806], [5.127, 10.694, 7.461], [13.82, 8.205, 5.335], [11.274, 5.824, 6.435], [0.771, 13.827, 6.627], [1.664, 6.753, 13.253], [2.82, 2.563, 6.514], [4.999, 0.667, 3.689], [4.89, 0.107, 8.567]], "Si": [[4.722, 2.211, 7.726], [6.019, 2.588, 4.389], [12.281, 8.897, 0.348], [9.699, 0.232, 10.129], [10.289, 11.873, 8.38], [7.917, 2.195, 1.398], [13.56, 7.362, 3.24]], "Te": [[0.126, 12.495, 11.074], [11.264, 6.573, 0.565], [1.796, 11.043, 9.5], [4.461, 8.713, 2.407], [3.802, 5.539, 13.845], [6.56, 6.945, 8.213], [6.651, 10.161, 1.64], [1.936, 2.918, 0.542], [4.91, 3.892, 9.613], [3.095, 10.935, 3.355], [0.602, 11.313, 6.994], [3.593, 9.053, 6.285], [13.191, 1.78, 3.38], [1.267, 13.846, 4.097], [6.932, 6.387, 5.509], [5.472, 7.411, 12.276], [3.804, 7.176, 8.332], [7.825, 6.408, 13.338], [2.921, 12.37, 0.938], [6.89, 9.452, 10.798], [8.073, 8.816, 5.028], [8.843, 5.485, 10.827], [3.52, 10.58, 12.79], [13.553, 1.293, 0.698]]}}, "structure_relaxed_by_dft": {"cubic_cell_side_angstrom": 13.865, "positions_angstrom": {"As": [[1.055, 4.124, 9.816], [3.737, 2.954, 11.891], [12.052, 5.92, 8.792], [10.748, 12.672, 4.854], [0.683, 4.709, 0.577], [3.689, 12.752, 6.969], [9.052, 8.656, 3.333], [11.526, 11.73, 1.784], [11.381, 10.967, 11.099], [5.179, 0.95, 0.417], [11.884, 3.761, 7.507], [10.617, 2.825, 12.575], [0.613, 5.93, 5.779], [8.439, 3.651, 11.637]], "Se": [[0.381, 6.699, 8.05], [13.808, 2.592, 8.289], [9.508, 12.674, 2.761], [4.881, 0.841, 11.9], [10.206, 10.078, 0.462], [10.086, 2.727, 1.062], [7.88, 6.615, 2.882], [11.503, 6.448, 2.734], [4.281, 5.262, 5.462], [10.731, 10.238, 8.889], [12.023, 10.791, 3.976], [6.232, 3.173, 0.691], [5.361, 10.902, 12.834], [11.043, 0.162, 8.192], [12.857, 4.939, 10.82], [12.506, 8.872, 11.524], [13.77, 9.103, 1.179], [7.378, 13.787, 0.607], [1.527, 2.214, 11.239], [5.038, 4.229, 3.423], [8.238, 2.076, 3.767], [1.407, 5.926, 2.544], [10.344, 0.481, 12.05], [6.537, 2.596, 6.686], [5.568, 13.011, 5.509], [9.027, 2.828, 9.444], [8.923, 11.695, 6.11], [8.091, 12.856, 9.657], [5.196, 11.347, 8.215], [0.026, 8.127, 4.871], [12.449, 4.686, 5.398], [0.262, 13.777, 6.402], [1.713, 6.068, 12.771], [2.887, 3.589, 6.367], [4.724, 0.682, 3.911], [3.695, 0.699, 8.609]], "Si": [[4.475, 2.616, 7.716], [6.079, 2.449, 4.446], [11.916, 8.734, 13.723], [9.609, 0.687, 9.899], [9.714, 12.166, 8.195], [7.979, 1.942, 1.474], [13.549, 7.42, 2.747]], "Te": [[13.479, 12.55, 10.778], [11.212, 6.257, 0.138], [1.284, 11.096, 9.186], [5.035, 8.493, 3.066], [3.637, 7.125, 0.387], [7.011, 6.634, 8.619], [7.058, 10.397, 2.975], [2.197, 2.617, 1.216], [4.891, 4.04, 9.778], [2.809, 10.16, 3.324], [0.083, 11.224, 6.701], [4.865, 9.429, 6.495], [12.698, 0.97, 2.866], [1.251, 0.604, 4.201], [8.215, 5.805, 6.306], [5.644, 6.769, 12.433], [4.288, 7.289, 8.076], [8.276, 6.646, 0.197], [2.822, 12.138, 1.408], [5.752, 9.229, 11.039], [9.631, 8.075, 5.854], [9.31, 6.085, 11.186], [2.764, 11.13, 12.766], [0.065, 1.107, 0.385]]}}, "run_times": ["a learned potential's quench at 0.5 K/ps in LAMMPS, 4 melts to a run, 4 runs (400 atoms): 7,956 to 8,020 s each on 4 vCPUs (AMD EPYC).", "a learned potential's quench of 6 small cells in LAMMPS (77 atoms): 203 s on 4 vCPUs (AMD EPYC).", "r²SCAN-D3 relaxation, 6 runs (76 to 81 atoms): 265 to 739 s each on 16 vCPUs (AMD EPYC).", "r²SCAN-D3 single point, 6 runs (76 to 81 atoms): 10 to 20 s each on 16 vCPUs (AMD EPYC, Intel Xeon).", "HSE06 single point, 6 runs (76 to 81 atoms): 28 to 46 s each on 16 vCPUs (AMD EPYC)."]}